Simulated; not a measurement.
{"series": "Selective deposition: each precursor on a layer of BuNH₂ [butylamine] on bare TiN(100)", "what_changes": "the precursor", "about": "These values are gathered from the members' own records, and the series may have further members that aren't given here. A pair of members is compared in the methods that have both. The methods disagree on it if two put it in opposite orders, each by more than any stated margin, and it's otherwise too close to tell if one is within that margin. Signs are counted likewise. A percentage is null where the mean size is within the margin. Agreement between methods doesn't show that they're right.", "quantities": [{"quantity": "the whole precursor's adsorption energy on the full layer, in eV", "methods_and_checks": ["Plane-wave PAW DFT on slabs in the DFT code. Learned potentials proposed the structures, r²SCAN+rVV10 converged them, and any other method is a single point on those. Energies have no zero-point terms. Each member has the fastest of its searched reactions, by transition-state theory at 250 °C and 10 Pa, so the sort can change along the series. A product can fall back until its by-product leaves, or until a further step uses it up, which is assumed to take a second. An H atom that splits off an arriving molecule on a metal is assumed not to return. The layer is one packing in a small periodic cell, on an ideal slab, and a missing molecule repeats in every cell. A real layer has a range of gaps, and boundaries and dirt, and can spread aside to make room. A co-reactant can also change it, as by hydrolysing a silane's remaining ligands. So these numbers don't say whether a real film grows. No barrier in a layer has been checked against a measurement. Forty cases on layers were searched again, from another seed and with twice the effort. In r²SCAN+rVV10, 76 bound states moved by 0.06 eV on average (5% of the binding), and three were lower by 0.2 to 0.9 eV. 126 reactions' tops moved by 0.15 eV (13% of their mean distance from the gas's level): 12 were lower by 0.2 to 1.3 eV, and 14 higher by 0.2 to 1.0. So the fastest rate at 250 °C moved over a hundredfold on 17 of 75 faces. Both searches share their potentials and their rules for sites, and can miss the same path. These are calculated steps on ideal slabs, and no forecast of whether or where a film grows, even where the methods agree. A rule that we built on such steps called 22 of 50 published cases of selective deposition rightly (44%), where always saying “no selectivity” gets 25."], "members": [{"member": "MoCl₅ [molybdenum pentachloride]", "note": "It's held by a transfer of charge, with no bond, and so this depends on its coverage.", "r²SCAN+rVV10": -1.61, "rev-vdW-DF2": -1.22, "optB88-vdW": -1.49}, {"member": "MoO₂Cl₂ [dichlorodioxomolybdenum]", "note": "It binds more strongly beyond a barrier to its entry.", "r²SCAN+rVV10": -0.65, "rev-vdW-DF2": -0.55, "optB88-vdW": -0.71}, {"member": "Ru(tmm)(CO)₃ [tricarbonyl(trimethylenemethane)ruthenium]", "r²SCAN+rVV10": -0.3, "rev-vdW-DF2": -0.24, "optB88-vdW": -0.4}, {"member": "RuO₄ [ruthenium tetroxide]", "r²SCAN+rVV10": -2.78, "rev-vdW-DF2": -1.86, "optB88-vdW": -2.16}]}, {"quantity": "the energy of the fastest reaction's top on the full layer, from the reactants, in eV"}, {"quantity": "the whole precursor's adsorption energy on the layer with one molecule missing, in eV", "methods_and_checks": ["Plane-wave PAW DFT on slabs in the DFT code. Learned potentials proposed the structures, r²SCAN+rVV10 converged them, and any other method is a single point on those. Energies have no zero-point terms. Each member has the fastest of its searched reactions, by transition-state theory at 250 °C and 10 Pa, so the sort can change along the series. A product can fall back until its by-product leaves, or until a further step uses it up, which is assumed to take a second. An H atom that splits off an arriving molecule on a metal is assumed not to return. The layer is one packing in a small periodic cell, on an ideal slab, and a missing molecule repeats in every cell. A real layer has a range of gaps, and boundaries and dirt, and can spread aside to make room. A co-reactant can also change it, as by hydrolysing a silane's remaining ligands. So these numbers don't say whether a real film grows. No barrier in a layer has been checked against a measurement. Forty cases on layers were searched again, from another seed and with twice the effort. In r²SCAN+rVV10, 76 bound states moved by 0.06 eV on average (5% of the binding), and three were lower by 0.2 to 0.9 eV. 126 reactions' tops moved by 0.15 eV (13% of their mean distance from the gas's level): 12 were lower by 0.2 to 1.3 eV, and 14 higher by 0.2 to 1.0. So the fastest rate at 250 °C moved over a hundredfold on 17 of 75 faces. Both searches share their potentials and their rules for sites, and can miss the same path. These are calculated steps on ideal slabs, and no forecast of whether or where a film grows, even where the methods agree. A rule that we built on such steps called 22 of 50 published cases of selective deposition rightly (44%), where always saying “no selectivity” gets 25."], "members": [{"member": "MoCl₅ [molybdenum pentachloride]", "r²SCAN+rVV10": -3.64, "rev-vdW-DF2": -2.48, "optB88-vdW": -2.86}, {"member": "MoO₂Cl₂ [dichlorodioxomolybdenum]", "r²SCAN+rVV10": -4.92, "rev-vdW-DF2": -4.22, "optB88-vdW": -4.48}, {"member": "Ru(tmm)(CO)₃ [tricarbonyl(trimethylenemethane)ruthenium]", "r²SCAN+rVV10": -0.76, "rev-vdW-DF2": -0.63, "optB88-vdW": -0.93}, {"member": "RuO₄ [ruthenium tetroxide]", "r²SCAN+rVV10": -3.57, "rev-vdW-DF2": -2.63, "optB88-vdW": -3.01}]}, {"quantity": "the energy of the fastest reaction's top on the layer with one molecule missing, from the reactants, in eV"}]}